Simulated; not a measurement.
{"formula": "FrHPo", "space_group": "Amm2", "property": "orbital make-up of the electronic states", "method": {"name": "r²SCAN+rVV10, with Löwdin's projections of the states", "program": "our DFT code", "known_error": "In our tests on 61 crystals, our DFT code and VASP agreed within 0.05 eV on a centre and 1 point on a share nine times in ten, but another choice of orbitals often changes a share by 10 to 60% of itself, and typically moves a centre by 0.1 eV, or by 0.3 for an early metal's d and 0.7 for a metal's p."}, "notes": ["Our DFT code projects the states on free atoms' orbitals, made orthogonal by Löwdin's method, and our own script averages over energy, so counts and shares are approximate.", "A shell's centre is the mean energy of the middle 80% of its filled states, over all its element's atoms, and its marks are the means around their 10% and 90% points. Its count includes its share of the bonds, so a formally empty shell has one too.", "Energies are from the Fermi level, and states are counted down to −12 eV, or −17 for Po 6p. A shell may have gaps between its marks, so its centre is a mean and needn't be a level. Weight in a distant band can pull a mark far out, and the centre too.", "Densities of states are of both spins, and are converged to about 5%, except beside narrow peaks and in dips. Those at the Fermi level are averaged over about 0.1 eV, so beside a steep edge they take in its tail.", "The empty d shell of Fr isn't projected on, though those of Ca, Sr and Ba are. So the other atoms' figures take in part of that weight, and can read up to about a fifth higher than they would beside one of those three.", "The rest of the states lies in shells that aren't named, such as most elements' outer s, or in no orbital, as between the atoms. Most metals' empty p shells aren't projected on, so their neighbours' counts and shares take in part of that weight.", "These states are calculated without spin–orbit coupling, which would split Po 6p.", "The remaining notes are on the crystal's structure and ground state.", "Nearly all the compounds of Fr and Po from which the hull is built are copies of like elements' compounds, so a missing competing phase is likelier than usual."], "structure": {"cell": {"a": 6.466, "b": 6.318, "c": 11.07}, "sites": [["Fr", "2a", 0, 0, 0], ["Fr", "2b", 0.5, 0, 0.3362], ["H", "4d", 0, 0.0596, 0.3004], ["Po", "4c", 0.2503, 0, 0.6682]], "relaxed_in": "r²SCAN+rVV10", "starting_structure": "a guess, made by putting other elements into another crystal's structure, with its cell estimated from like compounds, by learned potentials and a fit to DFT's volumes"}, "values": {"filled_shells": {"H 1s": {"electrons_per_atom": 1.0, "centre_eV": -7.61, "lower_mark_eV": -8.6, "upper_mark_eV": -6.8}, "Po 6p": {"electrons_per_atom": 4.7, "centre_eV": -1.26, "lower_mark_eV": -3.3, "upper_mark_eV": -0.2}}, "states_at_the_fermi_level_per_eV_per_atom": 0.47, "mean_states_per_eV_per_atom_in_ranges_from_the_fermi_level": {"−1.5 to 0 eV": 0.67, "−0.3 to 0 eV": 0.79, "0 to 0.3 eV": 0.15, "0 to 1.5 eV": 0.076}, "shares_at_the_fermi_level_percent": {"Po 6p": 94, "the rest": 6}, "states_at_the_fermi_level_per_eV_per_atom_of_its_element": {"H 1s": 0.001, "Po 6p": 1.34}}, "ground_state": {"method": "r²SCAN+rVV10", "program": "our DFT code", "energy_above_hull_meV_per_atom": 14, "magnetic_order": "none"}, "notes_on_the_results": {"notes": ["Within 1.5 eV of the Fermi level the density of states, per eV and atom and averaged over about 0.1 eV, is highest (1.31) at the lower end of that range. Within 1.5 eV of the Fermi level it is lowest (0.057) at +1.45 eV."]}, "run_times": {"this_property": ["Our DFT code, r²SCAN+rVV10 single point with density of states (6 atoms, 294 k-points, 1,440-point k-mesh for the density of states): 79 s on 16 vCPUs (Intel Xeon)."]}}